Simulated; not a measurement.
{"property": "migration barrier, by several methods", "host": "AlAs", "host_structure": "zinc-blende", "defect": "interstitial Br", "charge": 1, "unpaired_electrons": 0, "definition": "The highest point of the lowest path that was found on which the guest can travel without end in at least one direction, counted from the defect's lowest form (a form is a relaxed local minimum), at a fixed charge and spin. As for diffusion in equilibrium, the path needn't pass through that form, though a guest that starts there has to get out of it first. The guest may take a host atom's site while that atom stays beside it (within 3.3 Å for the lowest form, unless the path has a lower one, and about 4.7 Å on the way, or 0.3 Å more in the larger cell). It leaves out the energy to form the defect, and any trapping at others. That path is r²SCAN's, for travel in all three dimensions. A rough first look in r²SCAN tried the charges +1 and −1. This one was taken as the lowest of those over part of the gap. It needn't be the stable one at a given Fermi level.", "in_every_method": "The structures are r²SCAN's, in fixed supercells on the host's r²SCAN lattice, and the other methods' values are at those. A method shares the doubts of those that it builds on. There is no zero-point, thermal or spin–orbit term, and the two functionals have no added dispersion term. The values are for supercells with no spin polarisation, and a state with opposite moments on two parts of the defect can be lower. A charged cell has a uniform background, and no correction, which would nearly cancel in a barrier.", "check_against_measurements": "The measured barriers were of guests and vacancies, mostly in silicon, all under 2.1 eV, and none of a halogen. RPA+ and CCSD(T) came no nearer than r²SCAN. The search can miss a lower form or path, which no later method would mend, and a measured barrier can include trapping or be along a harder direction.", "methods": [{"method": "r²SCAN", "program": "dft", "how": "Plane-wave PAW DFT, on the host's r²SCAN lattice, with the supercell fixed and all atoms free. Forms were relaxed from many starts and joined by climbing-image elastic bands, in r²SCAN at 420 eV, in 64 sites with 2×2×2 k-points. The search then went on from its low forms and hops in 216 sites with one mean-value k-point. In all it took 54 relaxations and 35 bands in r²SCAN. r²SCAN's barrier is from single points on the deciding structures, at 520 eV with 2×2×2 k-points. Those runs were made earlier, and aren't among the times below.", "known_error": "It missed 20 measured barriers in covalent semiconductors by 0.11 eV on average (at worst 0.75 too low).", "barrier_eV": 1.27}, {"method": "HSE06", "program": "dft", "how": "r²SCAN's value, plus the change from r²SCAN to HSE06 in self-consistent single points, in 64 sites at 520 eV with 2×2×2 k-points.", "known_error": "It missed 20 measured barriers in covalent semiconductors by 0.14 eV on average (at worst 0.76 too low).", "barrier_eV": 1.28}, {"method": "RPA+ on r²SCAN's orbitals", "program": "dft", "how": "r²SCAN's value, plus the change from r²SCAN to exact exchange with random-phase correlation and a local short-range correction, evaluated once on r²SCAN's orbitals. That is for the whole cell of 64 sites at 500 eV, without the cores' correlation, at the one k-point (½, ½, 0).", "known_error": "It missed 19 measured barriers in covalent semiconductors by 0.11 eV on average (at worst 0.78 too low). Another k-point moved its change by up to 0.24 eV in a test with a small gap, and by 0.03 or less in four others.", "barrier_eV": 1.22, "each_run_with_its_scf": ["13.4 minutes on 32 vCPUs, with 19 GiB", "17.4 minutes on 32 vCPUs, with 19 GiB"]}, {"method": "RPA+ on HSE06's orbitals", "program": "dft", "how": "HSE06's value, plus the change from HSE06 to exact exchange with random-phase correlation and a local short-range correction, evaluated once on HSE06's orbitals. That is for the whole cell of 64 sites at 500 eV, without the cores' correlation, at the one k-point (½, ½, 0).", "known_error": "It missed 20 measured barriers in covalent semiconductors by 0.11 eV on average (at worst 0.77 too low). Other k-points moved its change by up to 0.05 eV in five hops in Si and Ge.", "barrier_eV": 1.24, "each_run_with_its_scf": ["23.1 minutes on 32 vCPUs, with 25 GiB", "19.5 minutes on 32 vCPUs, with 25 GiB"]}, {"method": "CCSD(T) embedded in RPA+", "program": "dft", "how": "The value in RPA+ on HSE06's orbitals, plus the change when coupled cluster with singles, doubles and perturbative triples replaces it for 42 electrons on and around 1 Br, 2 As and 4 Al, in the same cell and at the same k-point. It keeps about 8 to 11 virtual natural orbitals for each occupied one, with an MP2 correction for more. The rest of the crystal stays in RPA+.", "known_error": "It missed 20 measured barriers in covalent semiconductors by 0.11 eV on average (at worst 0.73 too low). A larger region or more virtual orbitals moved it by up to 0.03 eV in five simple closed-shell hops.", "barrier_eV": 1.23, "each_run_with_its_scf_and_rpa": ["39.3 minutes on 32 vCPUs, with 39 GiB", "37.6 minutes on 32 vCPUs, with 39 GiB"]}], "warnings_in_those_runs": {"correlation_precision": "With these settings, the correlated method runs partly below double precision."}, "structures": {"about": "r²SCAN's places in the smaller cell, in Å, of the atoms near the change, at the minimum and then at the saddle, where like atoms are paired by nearness. The saddle needn't lie beside the minimum, so the arrows needn't show a single hop, and an atom's periodic image may be nearer to the guest than the place that is shown. A star marks CCSD(T)'s region.", "unit_cell_ang": [[5.678, 0.0, 0.0], [0.0, 5.678, 0.0], [0.0, 0.0, 5.678]], "supercell_ang": [[0.0, -11.356, 0.0], [-11.356, 0.0, 0.0], [0.0, 0.0, -11.356]], "atoms": ["Br* 0.00 0.00 0.00 → -0.81 -0.31 0.13", "As* -1.67 1.67 0.34 → -1.07 1.99 -0.14", "Al* 0.86 -0.86 -2.00 → 0.69 -0.73 -1.82", "Al* -2.59 2.59 -1.69 → -2.67 2.66 -1.73", "Al* 0.32 2.68 1.49 → 0.52 2.73 1.46", "Al* -2.68 -0.32 1.49 → -2.76 -0.73 1.63", "As* 2.05 -2.05 -0.15 → 1.94 -1.94 -0.11", "As -3.90 3.90 -0.06 → -3.95 3.97 -0.13", "As -1.06 -1.77 2.70 → -1.05 -1.94 2.88"]}, "run_times": ["r²SCAN single point, in the DFT code, 2 runs (65 atoms): 24 to 28 s each on 16 vCPUs (AMD EPYC).", "HSE06 single point, in the DFT code, 2 runs (65 atoms): 127 to 136 s each on 16 vCPUs (AMD EPYC).", "RPA+ single point on r²SCAN's orbitals, in the DFT code, 2 runs (65 atoms): 806 to 1,048 s each on 32 vCPUs (AMD EPYC).", "RPA+ single point on HSE06's orbitals, in the DFT code, 2 runs (65 atoms): 1,172 to 1,386 s each on 32 vCPUs (AMD EPYC).", "CCSD(T) within RPA+ single point on HSE06's orbitals, in the DFT code, 2 runs (65 atoms): 2,256 to 2,361 s each on 32 vCPUs (AMD EPYC)."]}